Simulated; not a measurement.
{"property": "how strain changes a point defect's energies", "host": "germanium", "formula": "Ge", "defect": "an interstitial O", "symbol": "O_i", "method": "Plane-wave PAW DFT, in a supercell of 256 sites with one k-point away from Γ, Gaussian smearing of 0.01 eV and no symmetry, at 0 K and without vibrations, dispersion or spin–orbit coupling. Each charge starts from its own lowest site, structure and spin, which a search of many sites, rebonded shapes and random moves had found in r²SCAN and HSE06, without strain and with an older build. HSE06 relaxed the atoms to 0.005 eV/Å without strain, and to 0.01 at each strain of the series. DD-r²SCAN and r²SCAN each moved the atoms again, without strain. Each method has its own lattice and elastic constants, and its cutoff's middle is 510 eV in HSE06, 570 eV in DD-r²SCAN and 570 eV in r²SCAN. DD-r²SCAN is a dielectric-dependent global hybrid on r²SCAN, whose 5.8% of exact exchange is the inverse of r²SCAN's optical permittivity. Each relaxed cell was searched for lower electronic states. A strained one starts from the unstrained structure and magnetic order, so another form may come lower under strain. Dipoles come from the stress less the perfect supercell's, averaged over the defect's own symmetry.", "known_error": "Against measurements, and as a share of their mean size, HSE06 missed the volumes of 12 dopants in Si, Ge, GaAs and diamond by 20% on average, the pressure shifts of 16 levels in Si, Ge, GaAs and InP by 19%, and the traceless dipoles of 6 defects in Si and diamond by 26%, with every clear sign right. Most of those levels' shifts are largely the band's own. No other host was checked, and so no oxide or nitride.", "definitions": "Strain and stress are positive in tension. The conventional cell's a lies along x and its b in the plane of x and y, and tensors are listed as xx, yy, zz, yz, xz and xy. The elastic dipole is minus the formation energy's slope in the strain, with the atoms' chemical potentials fixed. The relaxation volume is that energy's slope in the pressure, where 1 Å³ is 6.24 meV/GPa. It's the crystal's change of volume at a fixed number of sites. An atom's listed neighbours are only its nearest, and may leave out bonds that are over about a tenth longer. Germanium's gap and conduction edge are taken at L, as in the real crystal, though a method can put Γ lower. Under biaxial strain the crystal is a film on the named plane with a free face, and under uniaxial stress a bar along the named direction with free sides, both by linear elasticity. Slopes are for the printed orientation under each equivalent plane or direction. The series takes at each sign the one that lowers the energy most, as if the defect could turn.", "notes": ["In this host relaxation volumes, and the slopes that follow from them, depend on the supercell's size. In r²SCAN a larger supercell changed 9 of 13 tested states' relaxation volumes in this host by 12 to 36%."], "host_crystal": {"space_group": "Fd-3m", "a_b_c_Å": {"HSE06": [5.686, 5.686, 5.686], "DD-r²SCAN": [5.667, 5.667, 5.667], "r²SCAN": [5.676, 5.676, 5.676]}, "volume_per_atom_Å3": {"HSE06": 22.98, "DD-r²SCAN": 22.75, "r²SCAN": 22.86}, "bulk_modulus_GPa": {"HSE06": 72, "DD-r²SCAN": 74, "r²SCAN": 72}, "elastic_constants_in_HSE06_GPa": {"C11": 128, "C12": 44, "C44": 68}, "band_gap_eV": {"HSE06": 0.74, "DD-r²SCAN": 0.67, "r²SCAN": 0.43}, "gap_under_pressure_meV_per_GPa": {"HSE06": 51.2, "DD-r²SCAN": 48.4, "r²SCAN": 46.5}}, "states": [{"charge": 0, "net_spin_μB": 0, "structure_in_HSE06": {"point_group_within_0.04_Å": "2", "in_words": "One O lies between the sites, with 2 Ge at 1.76 Å. The host's other largest moves are Ge by 0.44 Å and Ge by 0.44 Å.", "nearest_atoms_Å": ["O 0.00 0.00 0.00", "Ge 0.58 1.36 0.95", "Ge -1.35 -0.57 -0.98"]}, "Bader_charges_and_volumes_in_HSE06": "O -1.33 e and 15.8 Å³", "elastic_dipole_eV": {"HSE06": [6.2, 6.2, 6.5, 3.8, 3.8, 3.7], "DD-r²SCAN": [6.2, 6.2, 6.5, 3.8, 3.8, 3.7], "r²SCAN": [6.1, 6.1, 6.4, 3.7, 3.7, 3.6]}, "relaxation_volume_Å3": {"HSE06": 14.0, "DD-r²SCAN": 13.7, "r²SCAN": 13.8}, "slopes_of_the_formation_energy": {"meV_per_%_of_biaxial_strain": {"(0 0 1)": {"HSE06": -79, "DD-r²SCAN": -79, "r²SCAN": -77}, "(0 1 0), (1 0 0)": {"HSE06": -84, "DD-r²SCAN": -84, "r²SCAN": -82}}, "meV_per_%_of_strain_under_uniaxial_stress": {"[1 1 0]": {"HSE06": -77, "DD-r²SCAN": -77, "r²SCAN": -75}, "[1 -1 0]": {"HSE06": -1, "DD-r²SCAN": 0, "r²SCAN": -1}, "[1 0 -1], [0 1 -1]": {"HSE06": -2, "DD-r²SCAN": -2, "r²SCAN": -3}, "[0 1 1], [1 0 1]": {"HSE06": -79, "DD-r²SCAN": -80, "r²SCAN": -78}}}}], "agreement_of_the_methods": "Each of the defect's volumes and slopes has 3 methods. Of the 5 that aren't close to zero, they agree on every sign, and their range is a median 2% of the largest size.", "series_in_HSE06": {"hydrostatic_pressure": {"volume_change_%": [-1.5, 0.0, 1.5], "pressure_GPa": [1.12, 0.0, -1.04], "band_gap_eV": [0.796, 0.74, 0.686], "charge_0": {"change_in_formation_energy_meV": [96, 0, -93], "mean_distance_from_O_to_its_2_nearest_Ge_Å": [1.762, 1.763, 1.763]}}, "biaxial_strain_on_(0 0 1)_unless_another_is_named": {"strain_%": [-2.0, -1.0, 0.0, 1.0, 2.0], "stress_GPa": [-3.05, -1.47, 0.0, 1.36, 2.62], "volume_change_per_unit_strain": 1.3, "band_gap_eV": [0.714, 0.735, 0.74, 0.598, 0.45], "charge_0": {"plane": ["(0 0 1)", "(0 0 1)", null, "(0 1 0)", "(0 1 0)"], "change_in_formation_energy_meV": [156, 79, 0, -84, -167], "mean_distance_from_O_to_its_2_nearest_Ge_Å": [1.763, 1.763, 1.763, 1.763, 1.764]}}, "uniaxial_stress_along_[1 1 0]_unless_another_is_named": {"strain_%": [-1.0, 0.0, 1.0], "stress_GPa": [-1.42, 0.0, 1.35], "volume_change_per_unit_strain": 0.64, "band_gap_eV": [0.639, 0.74, 0.615], "charge_0": {"direction": ["[1 -1 0]", null, "[0 1 1]"], "change_in_formation_energy_meV": [0, 0, -79], "mean_distance_from_O_to_its_2_nearest_Ge_Å": [1.763, 1.763, 1.763]}}}, "run_times": ["HSE06 relaxation and search for lower states of the perfect supercell, in the DFT code (256 atoms): 115 s on one H200.", "HSE06 relaxation and search for lower states, in the DFT code (257 atoms): 134 s on one H200.", "HSE06 relaxations and searches for lower states under strain of the perfect supercell, in the DFT code, 3 runs (256 atoms): 223 to 445 s each on one H100.", "HSE06 relaxations and searches for lower states under strain of the perfect supercell, in the DFT code, 2 runs (256 atoms): 217 to 415 s each on one H200.", "HSE06 relaxations and searches for lower states under strain, in the DFT code (257 atoms): 1,093 s on one H200.", "DD-r²SCAN relaxation and search for lower states of the perfect supercell, in the DFT code (256 atoms): 132 s on one H200.", "DD-r²SCAN relaxation and search for lower states, in the DFT code (257 atoms): 163 s on one H200.", "r²SCAN relaxation and search for lower states of the perfect supercell, in the DFT code (256 atoms): 295 s on 32 vCPUs (AMD EPYC).", "r²SCAN relaxation and search for lower states, in the DFT code (257 atoms): 371 s on 32 vCPUs (AMD EPYC)."]}